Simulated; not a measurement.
{"formula": "Sr3Lu2O6", "space_group": "I4/mmm", "property": "elastic stiffness", "method": {"name": "r²SCAN, from the stresses under small strains with the atoms relaxed, at 0 K", "program": "dft", "known_error": "In our tests of r²SCAN on semiconductors and insulators without moments, the bulk modulus was typically 6% from the measured one (167 crystals), and the shear modulus 4%, mostly too high (57)."}, "notes": ["The remaining notes are on the crystal's structure and ground state.", "The gap in r²SCAN is typically 20 to 30% too narrow, by our tests."], "caution": "Some of these results are doubtful; see the notes after them.", "values": {"bulk_modulus_GPa": null, "shear_modulus_GPa": null, "young_modulus_GPa": null, "poisson_ratio": null, "elastically_stable": null, "elastic_constants_GPa": null, "density_g_per_cm3": 6.55}, "structure": {"cell": {"a": 4.215, "c": 20.238}, "sites": [["Sr", "2a", 0, 0, 0], ["Sr", "4e", 0, 0, 0.1819], ["Lu", "4e", 0, 0, 0.3996], ["O", "4e", 0, 0, 0.2982], ["O", "8g", 0, 0.5, 0.0806]], "relaxed_in": "r²SCAN", "starting_structure": "a guess, made by putting other elements into a structure that a learned potential had relaxed, and scaling its cell"}, "ground_state": {"method": "r²SCAN", "program": "dft", "energy_above_hull_meV_per_atom": 125, "magnetic_order": "none"}, "notes_on_the_results": {"notes": ["Two cells with opposite strains lie on average 0.12 meV per atom lower than they would if their stress were linear in the strain, so the stresses give no reliable elastic constants. That happens where the structure is a shallow saddle at 0 K, so that a small strain of either sign tips its atoms off their places.", "A linear fit to the stresses all the same gives, in GPa, C₁₁ = 147, C₁₂ = 101, C₁₃ = 59.2, C₃₃ = 161, C₄₄ = 31.8, C₆₆ = 75.2 (atoms relaxed under strains of about 1%, x along a and y in the plane of a and b). Hill's mean of those gives a bulk modulus of 99.1 GPa and a shear modulus of 39.7 GPa. These numbers may be far off, and don't count as results."]}, "run_times": {"this_property": ["r²SCAN relaxation in a fixed cell for the elastic constants, 2 runs (11 atoms, 100 k-points, 7 steps): 13 to 14 s each on 16 vCPUs (AMD EPYC).", "r²SCAN relaxation in a fixed cell for the elastic constants, 3 runs (11 atoms, 100 k-points): from 8 s (1 step) to 19 s (5 steps) on 4 vCPUs (AMD EPYC), summing to 46 s.", "Together these used 10 vCPU-minutes."]}}